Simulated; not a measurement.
{"material": "I4/mmm TiAl₃(112) on P4₁2₁2 SiO₂(101)", "family": "metals on semiconductors and insulators", "design": {"substrate": "SiO2 P4_12_12", "film": "TiAl3", "fit": 1}, "method": "One abrupt interface between two stoichiometric slabs in vacuum, at 0 K, with the film strained to the substrate. Indices are on the axes of each space group's standard setting. Each crystal was relaxed beforehand in r²SCAN+rVV10 in VASP. The learned potential PET-MAD ranked its faces and endings, and with D3 chose the arrangement, and but for magnetic metals and some other magnets set the film's thinning and inner displacements and each slab's far face, which DFT holds as they are. r²SCAN+rVV10 in our DFT code (PAW, 480 eV, dipole correction) relaxed up to 6 Å on each side of the interface, and the same atoms of each slab alone, for up to three pairs of endings. The values are those of the pair with the highest work of separation less the cost of its two cuts, which is the potential's less what the bare slabs gain in DFT. That pair's bare substrate is then looked up in a table, made once beforehand, of the slabs that this library's calculations relaxed for the same cut of that face. The lowest in the same cell and on the same k-mesh is taken, unless one on another mesh, or in a smaller cell that tiles this one, is clearly lower. Any with more paired anions is passed over. The table's slab is run as it stands, in this cell and on this k-mesh, and here it's 0.41 J/m² lower than the search's own. So the work of separation, the substrate's bare levels and the dipole are that slab's. The bare film is the search's own, and may not be its lowest. The field that carries the joined cell's band edges to the interface is still fitted with the search's own slab. Band edges are those of the unstrained bulk crystals in HSE06, plus any spin–orbit shift, lined up by the atoms' potentials in each slab's middle, and followed to the interface along any field there.", "check_against_measurements": {"summary": "The barriers were compared with published measurements on 249 pairs, whatever face was measured and with a pair's two barriers related by its measured gap, and were 0.45 eV off for electrons and 0.53 for holes (root mean square), with the largest misses on wide gaps. Their differences between two substrates under one metal beat predicting none, though for electrons only narrowly without the gaps of over 5 eV, but those between two metals on one substrate didn't: they were 0.44 eV off against 0.38, though 70% of those measured at 0.2 eV or more had the right sign. The works were compared with those of 62 pairs, mostly from liquid drops on ceramics or glass and then raised by 28% (the median by which the solid metals' calculated surface energies exceed their liquids' measured surface tensions), and were 0.76 J/m² too high on average, most of all on nitrides, SiC and diamond, and their differences were worse than predicting none (1.04 against 0.54 J/m²). The dipole is unchecked. Where two metals' barriers were calculated to differ by 0.65 eV or more, the measured difference was typically a third of that, so a ranking of metals is the calculation's, and may not hold in real contacts. The 25 electron barriers that were calculated at 0.6 eV or less, with 1.5 eV or more for holes, were 0.5 eV too low on average. About a fifth of the library was added after this comparison: most of its magnets, ordered alloys and semimetals, every crystal of over 24 atoms, and those with Pr, Nd or a noble gas. Eleven electron barriers with those metals, seven of them Cr's, were then 0.77 eV off, or 0.43 without Cr on BN, which was 2.2 eV too low. Three more were stopped unfinished.", "properties": {"electron barrier": {"bar": "missed, with an error in a change of substrate of 0.63 eV, against a bar of 0.40 and 1.31 for predicting no change", "least_change_taken_as_resolved": "0.65 eV"}, "hole barrier": {"bar": "missed, with an error in a change of substrate of 0.80 eV, against a bar of 0.40 and 1.71 for predicting no change", "least_change_taken_as_resolved": "0.8 eV"}}, "failed": {"a barrier's change between two metals on one substrate": "an error of 0.44 eV, against a bar of 0.40 and 0.38 for predicting no change", "work of separation": "an error in a change of 1.04 J/m², against a bar of 0.45 and 0.54 for predicting no change"}}, "known_limit": "Against measurements of liquid metals on crystals with a gap, this method's works of separation did worse than predicting no change. They are those of ideal, clean faces, and can be many times the measured ones, above all on diamond, SiC and nitrides.", "warnings": ["Nothing tests how far the two crystals would react in time, or whether this interface could be grown. Other faces, endings or oxygen contents can give very different values."], "caution": "Some of these results are doubtful; see the notes after them.", "substrate": {"formula": "SiO2", "space_group": "P4_12_12", "lattice_lengths_A": [4.954, 4.954, 6.855], "face": "(101)", "cells_in_the_ending": 1, "outer_planes_before_relaxing": "O, SiO at 1.5 Å, SiO₂ at 2.0 Å, SiO₂ at 2.5 Å", "on_the_relaxed_bare_face": "each element's outermost atom lies at a depth of 0.0 Å for O and 0.7 Å for Si", "hse06_gap_eV": 7.56, "r2scan_rvv10_gap_without_spin_orbit_coupling_eV": 6.27, "spin_orbit_coupling_included": false, "bare_ionisation_energy_eV": 8.78, "bare_electron_affinity_eV": 1.22}, "film": {"formula": "TiAl3", "space_group": "I4/mmm", "lattice_lengths_A": [3.816, 3.816, 8.548], "face": "(112)", "cells_in_the_ending": 1, "outer_planes_before_relaxing": "TiAl₃, TiAl₃ at 2.3 Å", "on_the_relaxed_bare_face": "each element's outermost atom lies at a depth of 0.0 Å for Al and 0.1 Å for Ti", "note": "The lattice lengths are the unstrained crystal's, and the bare levels the strained film's.", "bare_work_function_eV": 4.22}, "fit": "3 cells of TiAl₃(112) on 2 of SiO₂(101), with [11-1] along [010], in 83.8 Å² and 192 atoms; the film is strained by +4.5% and −2.0% in the plane and +0.1% along its normal", "values": {"electron_barrier_eV": 2.44, "hole_barrier_eV": 5.12, "work_of_separation_J_per_m2": 1.78, "shortest_distance_across_A": 1.94, "interface_dipole_eV": 0.56}, "standard_errors": {}, "definitions": {"electron_barrier_eV": "The substrate's conduction edge less the Fermi level.", "hole_barrier_eV": "The Fermi level less the substrate's valence edge.", "work_of_separation_J_per_m2": "The energy to part the interface into two relaxed slabs, with the film still strained.", "shortest_distance_across_A": "The shortest distance between an atom of the substrate and one of the film.", "interface_dipole_eV": "How far joining raises the film's levels against the substrate's, from where a common vacuum level puts them."}, "search": ["the learned potential PET-MAD, with D3's dispersion, relaxed 32 placings, and has a work of separation of 2.30 J/m² for this one, against its own bare slabs", "SiO₂ ends, before relaxing and in one cell of its face, in O, SiO at 1.5 Å, SiO₂ at 2.0 Å, SiO₂ at 2.5 Å", "TiAl₃ ends, before relaxing and in one cell of its face, in TiAl₃, TiAl₃ at 2.3 Å"], "other_endings": [], "bonding": "shortest distance across 1.94 Å (Al–O, the film's atom first); contacts within 1.17 times their covalent radii and 0.7 Å of both atoms' shortest: Al–O 4.8 per nm² at 1.94–2.08 Å, Ti–O 3.6 per nm² at 2.05–2.51 Å, Al–Si 2.4 per nm² at 2.57–2.58 Å", "structure": {"cell_A": [[4.954, 0.0, 0.0], [0.0, 16.915, 0.0], [0.0, 0.0, 46.08]], "symbols": "O Si O O Si O O Si O O Si O O Si O O Si O O Si O O Si O O Si O O Si O O Si O O Si O O Si O O Si O O Si O O Si O O Si O O Si O O Si O O Si O O Si O O Si O O Si O O Si O O Si O O Si O O Si O O Si O O Si O O Si O O Si O O Si O O Si O O Si O O Si O O Si O O Si O O Si O O Si O O Si O Ti Al Al Al Ti Al Al Al Ti Al Al Al Ti Al Al Al Ti Al Al Al Ti Al Al Al Ti Al Al Al Ti Al Al Al Ti Al Al Al Ti Al Al Al Ti Al Al Al Ti Al Al Al Ti Al Al Al Ti Al Al Al Ti Al Al Al Ti Al Al Al Ti Al Al Al Ti Al Al Al", "substrate_atoms": 120, "positions_from_the_learned_potential_A": [[3.91, 5.02, 6.68], [4.21, 5.91, 7.9], [3.92, 7.58, 7.84], [0.82, 5.94, 8.44], [1.11, 2.04, 8.76], [4.56, 1.63, 8.65], [2.12, 0.86, 8.65], [3.64, 0.25, 8.88], [3.33, 5.47, 9.26], [1.57, 3.47, 9.1], [1.78, 5.12, 9.39], [3.79, 8.3, 10.43], [1.32, 5.32, 10.92], [3.99, 0.32, 11.96], [3.65, 1.9, 11.97], [0.57, 0.08, 12.4], [0.96, 4.87, 12.41], [4.38, 4.38, 12.5], [1.91, 3.65, 12.87], [3.44, 3.16, 12.97], [3.05, 7.95, 12.98], [1.17, 6.13, 13.39], [1.51, 7.71, 13.41], [3.78, 2.69, 14.47], [1.3, 8.24, 14.92], [3.99, 3.22, 15.98], [3.65, 4.8, 16.0], [0.57, 2.98, 16.41], [0.96, 7.77, 16.42], [4.38, 7.28, 16.51], [1.91, 6.55, 16.89], [3.44, 6.06, 16.98], [3.05, 2.39, 16.99], [1.17, 0.57, 17.4], [1.51, 2.15, 17.43], [3.78, 5.59, 18.49], [1.3, 2.69, 18.93], [3.99, 6.12, 19.99], [3.65, 7.7, 20.02], [0.57, 5.88, 20.43], [0.96, 2.21, 20.44], [4.38, 1.73, 20.53], [1.91, 0.99, 20.9], [3.44, 0.5, 21.0], [3.05, 5.29, 21.01], [1.18, 3.47, 21.43], [1.51, 5.05, 21.45], [3.89, 0.11, 22.49], [1.22, 5.52, 23.0], [4.09, 0.45, 24.03], [3.62, 1.92, 24.44], [0.69, 0.25, 24.48], [0.88, 4.94, 24.47], [4.32, 4.43, 24.64], [1.86, 3.76, 24.92], [3.37, 3.27, 25.35], [3.17, 7.71, 24.72], [1.07, 6.24, 25.51], [1.67, 7.73, 25.27], [1.77, 16.52, 26.86], [3.91, 13.48, 6.68], [4.21, 14.37, 7.9], [3.92, 16.04, 7.84], [0.82, 14.4, 8.44], [1.11, 10.5, 8.76], [4.56, 10.09, 8.65], [2.12, 9.31, 8.65], [3.64, 8.71, 8.88], [3.33, 13.92, 9.26], [1.57, 11.93, 9.1], [1.78, 13.58, 9.39], [3.79, 16.76, 10.43], [1.32, 13.77, 10.92], [3.99, 8.78, 11.96], [3.65, 10.36, 11.97], [0.57, 8.53, 12.4], [0.96, 13.33, 12.41], [4.38, 12.84, 12.5], [1.91, 12.1, 12.87], [3.44, 11.62, 12.97], [3.05, 16.41, 12.98], [1.17, 14.59, 13.39], [1.51, 16.17, 13.41], [3.78, 11.14, 14.47], [1.3, 16.7, 14.92], [3.99, 11.68, 15.98], [3.65, 13.25, 16.0], [0.57, 11.44, 16.41], [0.96, 16.23, 16.42], [4.38, 15.74, 16.51], [1.91, 15.0, 16.89], [3.44, 14.52, 16.98], [3.05, 10.85, 16.99], [1.17, 9.03, 17.4], [1.51, 10.61, 17.43], [3.78, 14.05, 18.49], [1.3, 11.14, 18.93], [3.99, 14.58, 19.99], [3.65, 16.16, 20.02], [0.57, 14.34, 20.43], [0.96, 10.67, 20.44], [4.38, 10.18, 20.53], [1.91, 9.45, 20.9], [3.44, 8.96, 21.0], [3.05, 13.75, 21.01], [1.19, 11.91, 21.42], [1.51, 13.48, 21.43], [3.91, 8.57, 22.48], [1.23, 13.85, 22.99], [4.06, 8.88, 24.03], [3.51, 10.33, 24.46], [0.66, 8.69, 24.47], [0.83, 13.33, 24.46], [4.27, 12.8, 24.66], [1.78, 12.2, 25.16], [3.34, 11.66, 25.42], [3.19, 16.23, 24.78], [1.04, 14.68, 25.35], [1.66, 16.16, 25.26], [1.84, 8.26, 26.83], [3.26, 15.16, 39.31], [3.43, 1.07, 39.4], [0.85, 16.53, 39.33], [0.85, 13.8, 39.34], [1.84, 1.06, 37.09], [1.83, 15.16, 37.04], [4.31, 13.74, 37.08], [4.31, 16.58, 37.08], [0.39, 15.16, 34.79], [0.39, 1.06, 34.79], [2.87, 16.56, 34.79], [2.86, 13.76, 34.79], [3.93, 1.06, 32.51], [3.93, 15.16, 32.51], [1.46, 13.75, 32.51], [1.45, 16.58, 32.51], [2.49, 15.15, 30.26], [2.48, 1.06, 30.26], [0.01, 16.55, 30.26], [0.02, 13.73, 30.27], [1.0, 1.07, 28.08], [0.91, 15.11, 28.02], [3.55, 13.76, 28.05], [3.45, 16.58, 28.05], [3.26, 9.52, 39.31], [3.43, 12.35, 39.4], [0.85, 10.89, 39.33], [0.85, 8.16, 39.34], [1.84, 12.34, 37.09], [1.83, 9.52, 37.04], [4.31, 8.1, 37.08], [4.31, 10.94, 37.08], [0.39, 9.52, 34.79], [0.39, 12.34, 34.79], [2.87, 10.93, 34.79], [2.86, 8.12, 34.79], [3.93, 12.34, 32.51], [3.93, 9.52, 32.51], [1.46, 8.11, 32.51], [1.45, 10.94, 32.51], [2.51, 9.54, 30.2], [2.5, 12.33, 30.23], [0.03, 10.95, 30.23], [0.03, 8.12, 30.22], [1.18, 12.33, 27.88], [0.94, 9.52, 27.96], [3.46, 8.05, 28.0], [3.62, 10.97, 27.86], [3.26, 3.89, 39.31], [3.43, 6.71, 39.4], [0.85, 5.25, 39.33], [0.85, 2.52, 39.34], [1.84, 6.7, 37.09], [1.83, 3.88, 37.04], [4.31, 2.47, 37.08], [4.31, 5.3, 37.08], [0.39, 3.88, 34.79], [0.39, 6.7, 34.79], [2.87, 5.29, 34.79], [2.86, 2.48, 34.79], [3.93, 6.7, 32.51], [3.93, 3.88, 32.51], [1.46, 2.47, 32.51], [1.45, 5.3, 32.51], [2.47, 3.87, 30.22], [2.48, 6.7, 30.24], [4.95, 5.29, 30.25], [4.93, 2.48, 30.25], [1.02, 6.57, 27.94], [0.9, 3.82, 27.99], [3.48, 2.46, 27.84], [3.48, 5.28, 28.02]], "relaxed_positions_A": [[3.91, 5.02, 6.68], [4.21, 5.91, 7.9], [3.92, 7.58, 7.84], [0.82, 5.94, 8.44], [1.11, 2.04, 8.76], [4.56, 1.63, 8.65], [2.12, 0.86, 8.65], [3.64, 0.25, 8.88], [3.33, 5.47, 9.26], [1.57, 3.47, 9.1], [1.78, 5.12, 9.39], [3.79, 8.3, 10.43], [1.32, 5.32, 10.92], [3.99, 0.32, 11.96], [3.65, 1.9, 11.97], [0.57, 0.08, 12.4], [0.96, 4.87, 12.41], [4.38, 4.38, 12.5], [1.91, 3.65, 12.87], [3.44, 3.16, 12.97], [3.05, 7.95, 12.98], [1.17, 6.13, 13.39], [1.51, 7.71, 13.41], [3.78, 2.69, 14.47], [1.3, 8.24, 14.92], [3.99, 3.22, 15.98], [3.65, 4.8, 16.0], [0.57, 2.98, 16.41], [0.96, 7.77, 16.42], [4.38, 7.28, 16.51], [1.91, 6.55, 16.89], [3.44, 6.06, 16.98], [3.05, 2.39, 16.99], [1.17, 0.57, 17.4], [1.51, 2.15, 17.43], [3.78, 5.59, 18.49], [1.3, 2.69, 18.93], [3.99, 6.12, 19.99], [3.65, 7.7, 20.02], [0.57, 5.88, 20.43], [0.96, 2.21, 20.44], [4.38, 1.73, 20.53], [1.91, 0.99, 20.9], [3.44, 0.5, 21.0], [3.05, 5.29, 21.01], [1.18, 3.47, 21.42], [1.5, 5.05, 21.46], [3.92, 0.07, 22.46], [1.2, 5.52, 22.99], [4.1, 0.43, 24.02], [3.62, 1.92, 24.34], [0.69, 0.23, 24.47], [0.86, 4.93, 24.47], [4.3, 4.42, 24.64], [1.84, 3.72, 24.87], [3.35, 3.24, 25.32], [3.18, 7.68, 24.7], [1.09, 6.22, 25.49], [1.69, 7.72, 25.28], [1.81, 16.56, 26.87], [3.91, 13.48, 6.68], [4.21, 14.37, 7.9], [3.92, 16.04, 7.84], [0.82, 14.4, 8.44], [1.11, 10.5, 8.76], [4.56, 10.09, 8.65], [2.12, 9.31, 8.65], [3.64, 8.71, 8.88], [3.33, 13.92, 9.26], [1.57, 11.93, 9.1], [1.78, 13.58, 9.39], [3.79, 16.76, 10.43], [1.32, 13.77, 10.92], [3.99, 8.78, 11.96], [3.65, 10.36, 11.97], [0.57, 8.53, 12.4], [0.96, 13.33, 12.41], [4.38, 12.84, 12.5], [1.91, 12.1, 12.87], [3.44, 11.62, 12.97], [3.05, 16.41, 12.98], [1.17, 14.59, 13.39], [1.51, 16.17, 13.41], [3.78, 11.14, 14.47], [1.3, 16.7, 14.92], [3.99, 11.68, 15.98], [3.65, 13.25, 16.0], [0.57, 11.44, 16.41], [0.96, 16.23, 16.42], [4.38, 15.74, 16.51], [1.91, 15.0, 16.89], [3.44, 14.52, 16.98], [3.05, 10.85, 16.99], [1.17, 9.03, 17.4], [1.51, 10.61, 17.43], [3.78, 14.05, 18.49], [1.3, 11.14, 18.93], [3.99, 14.58, 19.99], [3.65, 16.16, 20.02], [0.57, 14.34, 20.43], [0.96, 10.67, 20.44], [4.38, 10.18, 20.53], [1.91, 9.45, 20.9], [3.44, 8.96, 21.0], [3.05, 13.75, 21.01], [1.19, 11.92, 21.41], [1.51, 13.49, 21.44], [3.91, 8.55, 22.46], [1.2, 13.87, 22.98], [4.08, 8.85, 24.03], [3.54, 10.31, 24.43], [0.68, 8.65, 24.44], [0.83, 13.34, 24.47], [4.28, 12.8, 24.68], [1.79, 12.18, 25.06], [3.32, 11.64, 25.41], [3.18, 16.22, 24.75], [1.06, 14.68, 25.35], [1.68, 16.16, 25.28], [1.86, 8.27, 26.81], [3.25, 15.18, 39.38], [3.42, 1.09, 39.46], [0.84, 16.55, 39.4], [0.84, 13.81, 39.4], [1.83, 1.08, 37.15], [1.82, 15.18, 37.11], [4.3, 13.76, 37.14], [4.3, 16.6, 37.14], [0.38, 15.18, 34.86], [0.38, 1.08, 34.86], [2.86, 16.58, 34.86], [2.86, 13.77, 34.86], [3.92, 1.08, 32.58], [3.92, 15.18, 32.58], [1.45, 13.76, 32.58], [1.44, 16.59, 32.58], [2.48, 15.18, 30.31], [2.48, 1.08, 30.29], [0.01, 16.57, 30.33], [0.01, 13.75, 30.33], [0.98, 1.07, 28.09], [0.85, 15.15, 28.06], [3.51, 13.77, 28.12], [3.48, 16.62, 28.08], [3.25, 9.54, 39.38], [3.42, 12.36, 39.46], [0.84, 10.91, 39.4], [0.84, 8.18, 39.4], [1.83, 12.36, 37.15], [1.82, 9.54, 37.11], [4.3, 8.12, 37.14], [4.3, 10.96, 37.14], [0.38, 9.54, 34.86], [0.38, 12.36, 34.86], [2.86, 10.94, 34.86], [2.86, 8.14, 34.86], [3.92, 12.36, 32.58], [3.92, 9.54, 32.58], [1.45, 8.12, 32.58], [1.44, 10.96, 32.58], [2.49, 9.55, 30.22], [2.48, 12.35, 30.3], [0.01, 10.95, 30.28], [0.02, 8.14, 30.3], [1.13, 12.34, 27.97], [0.88, 9.5, 27.95], [3.5, 8.06, 28.04], [3.58, 11.01, 27.89], [3.25, 3.9, 39.38], [3.42, 6.72, 39.46], [0.84, 5.27, 39.4], [0.84, 2.54, 39.4], [1.83, 6.72, 37.15], [1.82, 3.9, 37.11], [4.3, 2.48, 37.14], [4.3, 5.32, 37.14], [0.38, 3.9, 34.86], [0.38, 6.72, 34.86], [2.86, 5.3, 34.86], [2.86, 2.5, 34.86], [3.92, 6.72, 32.58], [3.92, 3.9, 32.58], [1.45, 2.49, 32.58], [1.44, 5.32, 32.58], [2.5, 3.89, 30.25], [2.49, 6.72, 30.28], [4.96, 5.33, 30.31], [4.95, 2.49, 30.31], [1.03, 6.61, 27.97], [0.89, 3.85, 28.06], [3.48, 2.52, 27.79], [3.51, 5.33, 28.06]], "largest_force_eV_per_A": 0.077}, "notes_on_the_results": {"warnings": ["Alone, the slab of SiO₂ has states deep in its gap, as a face that isn't fully reconstructed does. Its bare levels, the dipole and the work may therefore be far from a real surface's, and so may the line-up where the crystals hardly bond.", "Alone, the slab of SiO₂ has rearranged, moving an atom of O by 2.7 Å. Its bare levels are that slab's, and the work is measured against it.", "The method joins the film to the table's slab again only where under 0.5 J/m² of work is left, so this joined cell is the search's own, and may not be the lowest. A lower one would have a higher work, and could have another line-up and dipole.", "The comparison with measurements had each search's own bare slabs and joined cell, so it doesn't test a work that is found this way."]}, "run_times": ["structure search with the learned potential PET-MAD and D3 (192 atoms): 902 s on 16 vCPUs (AMD EPYC).", "r²SCAN+rVV10 potentials and edges of a bulk crystal in our DFT code (12 atoms): 4 s on 16 vCPUs (AMD EPYC).", "HSE06 band edges of a bulk crystal in our DFT code (12 atoms): 8 s on 16 vCPUs (AMD EPYC).", "r²SCAN+rVV10 relaxation of a slab in our DFT code, 3 runs (72 to 192 atoms): 74 to 525 s each on 16 vCPUs (AMD EPYC).", "r²SCAN+rVV10 single point of a slab in our DFT code, 3 runs (72 to 192 atoms): 45 to 323 s each on 16 vCPUs (AMD EPYC, Intel Xeon).", "r²SCAN+rVV10 single point of the table's slab in our DFT code (120 atoms): 117 s on 16 vCPUs (Intel Xeon).", "HSE06 band edges of SiO₂, at listed points and over the zone, in our DFT code (12 atoms): 13 s on 16 vCPUs (AMD EPYC)."]}